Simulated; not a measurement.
{"material": "C2/m TaSb₂(001) on F-43m TaRuSb(110)", "family": "metals on semiconductors and insulators", "design": {"substrate": "TaRuSb", "film": "TaSb2", "fit": 1}, "method": "One abrupt interface between two stoichiometric slabs in vacuum, at 0 K, with the film strained to the substrate. Indices are on the axes of each space group's standard setting. Each crystal was relaxed beforehand in r²SCAN+rVV10 in VASP. The learned potential PET-MAD ranked its faces and endings, and with D3 chose the arrangement, and but for magnetic metals and some other magnets set the film's thinning and inner displacements and each slab's far face, which DFT holds as they are. r²SCAN+rVV10 in our DFT code (PAW, 480 eV, dipole correction) relaxed up to 6 Å on each side of the interface, and the same atoms of each slab alone, for up to three pairs of endings. The values are those of the pair with the highest work of separation less the cost of its two cuts, which is the potential's less what the bare slabs gain in DFT. Band edges are those of the unstrained bulk crystals in HSE06, plus any spin–orbit shift from r²SCAN in VASP, lined up by the atoms' potentials in each slab's middle, and followed to the interface along any field there.", "check_against_measurements": {"summary": "The barriers were compared with published measurements on 249 pairs, whatever face was measured and with a pair's two barriers related by its measured gap, and were 0.45 eV off for electrons and 0.53 for holes (root mean square), with the largest misses on wide gaps. Their differences between two substrates under one metal beat predicting none, though for electrons only narrowly without the gaps of over 5 eV, but those between two metals on one substrate didn't: they were 0.44 eV off against 0.38, though 70% of those measured at 0.2 eV or more had the right sign. The works were compared with those of 62 pairs, mostly from liquid drops on ceramics or glass and then raised by 28% (the median by which the solid metals' calculated surface energies exceed their liquids' measured surface tensions), and were 0.76 J/m² too high on average, most of all on nitrides, SiC and diamond, and their differences were worse than predicting none (1.04 against 0.54 J/m²). The dipole is unchecked. Where two metals' barriers were calculated to differ by 0.65 eV or more, the measured difference was typically a third of that, so a ranking of metals is the calculation's, and may not hold in real contacts. The 25 electron barriers that were calculated at 0.6 eV or less, with 1.5 eV or more for holes, were 0.5 eV too low on average. About a fifth of the library was added after this comparison: most of its magnets, ordered alloys and semimetals, every crystal of over 24 atoms, and those with Pr, Nd or a noble gas. Eleven electron barriers with those metals, seven of them Cr's, were then 0.77 eV off, or 0.43 without Cr on BN, which was 2.2 eV too low. Three more were stopped unfinished.", "properties": {"electron barrier": {"bar": "missed, with an error in a change of substrate of 0.63 eV, against a bar of 0.40 and 1.31 for predicting no change", "least_change_taken_as_resolved": "0.65 eV"}, "hole barrier": {"bar": "missed, with an error in a change of substrate of 0.80 eV, against a bar of 0.40 and 1.71 for predicting no change", "least_change_taken_as_resolved": "0.8 eV"}}, "failed": {"a barrier's change between two metals on one substrate": "an error of 0.44 eV, against a bar of 0.40 and 0.38 for predicting no change", "work of separation": "an error in a change of 1.04 J/m², against a bar of 0.45 and 0.54 for predicting no change"}}, "known_limit": "Against measurements of liquid metals on crystals with a gap, this method's works of separation did worse than predicting no change. They are those of ideal, clean faces, and can be many times the measured ones, above all on diamond, SiC and nitrides. Our DFT code often warns that a k-mesh, which is shifted off Γ, lacks the crystal's symmetry. For 107 bulk crystals with that warning, the HSE06 gaps were within 0.1 eV of VASP's. Its effect on the slabs is untested.", "warnings": ["Nothing tests how far the two crystals would react in time, or whether this interface could be grown. Other faces, endings or oxygen contents can give very different values."], "caution": "Some of these results are doubtful; see the notes after them.", "substrate": {"formula": "TaRuSb", "space_group": "F-43m", "lattice_lengths_A": [6.141, 6.141, 6.141], "face": "(110)", "cells_in_the_ending": 1, "outer_planes_before_relaxing": "TaRuSb, TaRuSb at 2.2 Å", "on_the_relaxed_bare_face": "each element's outermost atom lies at a depth of 0.0 Å for Sb, 0.4 Å for Ru and 0.4 Å for Ta", "hse06_gap_eV": 1.25, "r2scan_rvv10_gap_without_spin_orbit_coupling_eV": 0.86, "spin_orbit_coupling_included": true, "bare_ionisation_energy_eV": 4.77, "bare_electron_affinity_eV": 3.52}, "film": {"formula": "TaSb2", "space_group": "C2/m", "lattice_lengths_A": [10.245, 3.672, 8.328], "face": "(001)", "cells_in_the_ending": 1, "outer_planes_before_relaxing": "Ta, Sb at 0.6 Å, Sb at 2.2 Å, Ta at 2.7 Å", "on_the_relaxed_bare_face": "each element's outermost atom lies at a depth of 0.0 Å for Sb and 0.1 Å for Ta", "note": "The lattice lengths are the unstrained crystal's, and the bare levels the strained film's.", "bare_work_function_eV": 3.8}, "fit": "4 cells of TaSb₂(001) on 3 of TaRuSb(110), with [010] along [1-1-2], in 80.0 Å² and 147 atoms; the film is strained by +3.8% and +2.4% in the plane and −2.3% along its normal", "values": {"electron_barrier_eV": 0.58, "hole_barrier_eV": 0.67, "work_of_separation_J_per_m2": 2.88, "shortest_distance_across_A": 2.63, "interface_dipole_eV": -0.3}, "standard_errors": {}, "definitions": {"electron_barrier_eV": "The substrate's conduction edge less the Fermi level.", "hole_barrier_eV": "The Fermi level less the substrate's valence edge.", "work_of_separation_J_per_m2": "The energy to part the interface into two relaxed slabs, with the film still strained.", "shortest_distance_across_A": "The shortest distance between an atom of the substrate and one of the film.", "interface_dipole_eV": "How far joining raises the film's levels against the substrate's, from where a common vacuum level puts them."}, "search": ["the learned potential PET-MAD, with D3's dispersion, relaxed 96 placings of 3 pairs of endings, and has a work of separation of 3.00 J/m² for this one", "TaRuSb ends, before relaxing and in one cell of its face, in TaRuSb, TaRuSb at 2.2 Å", "TaSb₂ ends, before relaxing and in one cell of its face, in Ta, Sb at 0.6 Å, Sb at 2.2 Å, Ta at 2.7 Å"], "other_endings": ["in the same DFT with TaSb₂ ending in Sb, Ta at 2.0 Å, Sb at 2.5 Å, which ranks 0.69 J/m² behind: electron barrier 0.67 eV, hole barrier 0.58 eV, dipole +0.50 eV and work of separation 1.98 J/m², with a bare work function of 4.68 eV for TaSb₂ and Sb–Ru nearest across (its joined cell's furthest atom, of Sb, moved 1.65 Å; less sure, for states deep in a bare slab's gap, a rearranged joined cell and a rearranged bare slab)", "in the same DFT with TaSb₂ ending in Sb, Sb at 0.5 Å, Ta at 2.5 Å, which ranks 1.12 J/m² behind: electron barrier 0.56 eV, hole barrier 0.68 eV, dipole +0.56 eV and work of separation 1.75 J/m², with a bare work function of 4.65 eV for TaSb₂ and Sb–Ru nearest across (its joined cell's furthest atom, of Sb, moved 0.54 Å; less sure, for a field in a slab and states deep in a bare slab's gap)"], "bonding": "shortest distance across 2.63 Å (Ta–Sb, the film's atom first); contacts within 1.17 times their covalent radii and 0.7 Å of both atoms' shortest: Ta–Sb 5.0 per nm² at 2.63–3.38 Å, Ta–Ta 5.0 per nm² at 2.69–3.41 Å, Sb–Ta 3.8 per nm² at 2.73–3.21 Å, Ta–Ru 6.3 per nm² at 2.79–3.46 Å, Sb–Ru 2.5 per nm² at 2.81–3.03 Å", "structure": {"cell_A": [[4.342, 6.141, 0.0], [-8.684, 6.141, 0.0], [0.0, 0.0, 50.4]], "symbols": "Ta Ru Sb Ta Ru Sb Ta Ru Sb Ta Ru Sb Ta Ru Sb Ta Ru Sb Ta Ru Sb Ta Ru Sb Ta Ru Sb Ta Ru Sb Ta Ru Sb Ta Ru Sb Ta Ru Sb Ta Ru Sb Ta Ru Sb Ta Ru Sb Ta Ru Sb Ta Ru Sb Ta Ru Sb Ta Ru Sb Ta Ru Sb Ta Ru Sb Ta Ru Sb Ta Ru Sb Ta Ru Sb Ta Ru Sb Ta Ru Sb Ta Ru Sb Ta Ru Sb Ta Ru Sb Ta Ru Sb Ta Ru Sb Ta Ru Sb Sb Sb Ta Sb Sb Ta Sb Sb Ta Sb Sb Ta Sb Sb Ta Sb Sb Ta Sb Sb Ta Sb Sb Ta Sb Sb Ta Sb Sb Ta Sb Sb Ta Sb Sb Ta Sb Sb Ta Sb Sb Ta Sb Sb Ta Sb Sb Ta", "substrate_atoms": 99, "positions_from_the_learned_potential_A": [[-4.34, 6.14, 7.42], [-6.51, 4.65, 7.42], [-4.34, 9.11, 7.11], [-2.17, 9.23, 9.39], [-4.34, 7.64, 9.46], [-2.17, 6.16, 9.52], [-4.34, 6.13, 11.65], [-6.51, 4.61, 11.64], [-4.34, 9.21, 11.6], [-2.17, 9.21, 13.79], [-4.34, 7.68, 13.79], [-2.17, 6.14, 13.79], [-4.34, 6.14, 15.96], [-6.51, 4.61, 15.96], [-4.34, 9.21, 15.96], [-2.17, 9.21, 18.13], [-4.34, 7.68, 18.13], [-2.17, 6.14, 18.13], [-4.34, 6.14, 20.3], [-2.17, 10.75, 20.3], [-4.34, 9.21, 20.3], [-2.17, 9.21, 22.47], [-4.34, 7.68, 22.47], [-2.17, 6.14, 22.47], [-4.33, 6.15, 24.62], [-6.5, 4.61, 24.64], [-4.34, 9.24, 24.61], [-2.12, 9.24, 26.79], [-4.32, 7.7, 26.7], [-2.15, 6.13, 26.82], [-4.29, 6.33, 28.93], [-6.44, 4.65, 29.02], [-4.28, 9.23, 28.84], [-4.34, 12.28, 7.42], [2.18, 4.65, 7.42], [0.0, 2.97, 7.11], [2.17, 3.09, 9.39], [-0.0, 1.5, 9.46], [-6.51, 6.16, 9.52], [-4.34, 12.27, 11.65], [2.17, 4.61, 11.64], [0.0, 3.07, 11.6], [2.17, 3.07, 13.79], [0.0, 1.54, 13.79], [-6.51, 6.14, 13.79], [-8.68, 6.14, 15.96], [2.17, 4.61, 15.96], [0.0, 3.07, 15.96], [2.17, 3.07, 18.13], [0.0, 1.54, 18.13], [-6.51, 6.14, 18.13], [0.0, 0.0, 20.3], [2.17, 4.61, 20.3], [0.0, 3.07, 20.3], [-6.51, 9.21, 22.47], [0.0, 1.54, 22.47], [-6.51, 6.14, 22.47], [-4.34, 12.27, 24.63], [2.15, 4.6, 24.62], [-0.02, 3.08, 24.62], [2.13, 3.04, 26.76], [-0.01, 1.49, 26.73], [-6.48, 6.14, 26.81], [-4.39, 12.12, 28.85], [2.1, 4.57, 28.95], [-0.14, 2.78, 28.97], [0.0, 6.14, 7.42], [-2.17, 4.65, 7.42], [0.0, 9.11, 7.11], [-2.17, 3.09, 9.39], [-0.0, 7.64, 9.46], [2.17, 6.16, 9.52], [0.0, 6.13, 11.65], [-2.17, 4.61, 11.64], [0.0, 9.21, 11.6], [-2.17, 3.07, 13.79], [0.0, 7.68, 13.79], [2.17, 6.14, 13.79], [0.0, 6.14, 15.96], [-2.17, 4.61, 15.96], [-4.34, 3.07, 15.96], [-2.17, 3.07, 18.13], [0.0, 7.68, 18.13], [2.17, 6.14, 18.13], [0.0, 6.14, 20.3], [-2.17, 4.61, 20.3], [0.0, 9.21, 20.3], [-2.17, 3.07, 22.47], [0.0, 7.68, 22.47], [2.17, 6.14, 22.47], [0.0, 6.15, 24.64], [-2.17, 4.61, 24.65], [-4.33, 3.08, 24.62], [-2.21, 3.09, 26.84], [0.01, 7.68, 26.77], [2.14, 6.12, 26.79], [-0.02, 6.04, 29.0], [-2.23, 4.7, 29.06], [-0.08, 9.02, 29.07], [-2.25, 10.49, 43.29], [-5.14, 10.21, 42.71], [-3.27, 11.19, 40.69], [2.94, 6.81, 40.2], [-4.94, 10.06, 38.6], [-1.98, 10.31, 38.06], [3.12, 6.71, 36.11], [-3.28, 11.18, 35.63], [-3.59, 9.07, 33.58], [2.66, 4.77, 33.26], [-3.17, 11.17, 31.51], [2.99, 6.72, 31.17], [1.0, 5.89, 43.29], [-1.88, 5.61, 42.71], [-0.01, 6.58, 40.69], [-2.48, 8.35, 40.2], [-1.68, 5.45, 38.6], [1.28, 5.71, 38.06], [-2.3, 8.25, 36.11], [-0.02, 6.58, 35.63], [-0.36, 4.52, 33.71], [-2.85, 6.29, 33.16], [0.04, 6.57, 31.73], [-2.35, 8.26, 30.96], [-4.42, 7.42, 43.29], [-7.31, 7.14, 42.71], [-5.44, 8.12, 40.69], [0.77, 3.74, 40.2], [-7.11, 6.99, 38.6], [-4.15, 7.24, 38.06], [0.95, 3.64, 36.11], [-5.45, 8.11, 35.63], [-5.78, 6.05, 33.68], [0.46, 1.7, 33.14], [-5.34, 7.9, 31.48], [1.04, 3.89, 31.21], [-1.17, 2.82, 43.29], [0.29, 8.68, 42.71], [-2.18, 3.51, 40.69], [-4.65, 5.28, 40.2], [0.49, 8.52, 38.6], [-0.89, 2.64, 38.06], [-4.47, 5.18, 36.11], [-2.19, 3.51, 35.63], [1.84, 7.61, 33.68], [-0.71, 9.32, 33.22], [-2.0, 3.48, 31.58], [-4.51, 4.96, 31.17]], "relaxed_positions_A": [[-4.34, 6.14, 7.42], [-6.51, 4.65, 7.42], [-4.34, 9.11, 7.11], [-2.17, 9.23, 9.39], [-4.34, 7.64, 9.46], [-2.17, 6.16, 9.52], [-4.34, 6.13, 11.65], [-6.51, 4.61, 11.64], [-4.34, 9.21, 11.6], [-2.17, 9.21, 13.79], [-4.34, 7.68, 13.79], [-2.17, 6.14, 13.79], [-4.34, 6.14, 15.96], [-6.51, 4.61, 15.96], [-4.34, 9.21, 15.96], [-2.17, 9.21, 18.13], [-4.34, 7.68, 18.13], [-2.17, 6.14, 18.13], [-4.34, 6.14, 20.3], [-2.17, 10.75, 20.3], [-4.34, 9.21, 20.3], [-2.17, 9.21, 22.47], [-4.34, 7.68, 22.47], [-2.17, 6.14, 22.47], [-4.34, 6.15, 24.64], [-6.5, 4.61, 24.66], [-4.33, 9.23, 24.62], [-2.16, 9.24, 26.84], [-4.33, 7.69, 26.76], [-2.16, 6.14, 26.85], [-4.29, 6.32, 29.0], [-6.53, 4.61, 29.09], [-4.37, 9.24, 28.89], [-4.34, 12.28, 7.42], [2.18, 4.65, 7.42], [0.0, 2.97, 7.11], [2.17, 3.09, 9.39], [-0.0, 1.5, 9.46], [-6.51, 6.16, 9.52], [-4.34, 12.27, 11.65], [2.17, 4.61, 11.64], [0.0, 3.07, 11.6], [2.17, 3.07, 13.79], [0.0, 1.54, 13.79], [-6.51, 6.14, 13.79], [-8.68, 6.14, 15.96], [2.17, 4.61, 15.96], [0.0, 3.07, 15.96], [2.17, 3.07, 18.13], [0.0, 1.54, 18.13], [-6.51, 6.14, 18.13], [0.0, 0.0, 20.3], [2.17, 4.61, 20.3], [0.0, 3.07, 20.3], [-6.51, 9.21, 22.47], [0.0, 1.54, 22.47], [-6.51, 6.14, 22.47], [-4.34, 12.28, 24.64], [2.17, 4.6, 24.64], [-0.02, 3.08, 24.62], [2.18, 3.07, 26.76], [-0.01, 1.51, 26.73], [-6.5, 6.13, 26.86], [-4.36, 12.22, 28.97], [2.17, 4.7, 28.97], [-0.0, 3.05, 28.75], [0.0, 6.14, 7.42], [-2.17, 4.65, 7.42], [0.0, 9.11, 7.11], [-2.17, 3.09, 9.39], [-0.0, 7.64, 9.46], [2.17, 6.16, 9.52], [0.0, 6.13, 11.65], [-2.17, 4.61, 11.64], [0.0, 9.21, 11.6], [-2.17, 3.07, 13.79], [0.0, 7.68, 13.79], [2.17, 6.14, 13.79], [0.0, 6.14, 15.96], [-2.17, 4.61, 15.96], [-4.34, 3.07, 15.96], [-2.17, 3.07, 18.13], [0.0, 7.68, 18.13], [2.17, 6.14, 18.13], [0.0, 6.14, 20.3], [-2.17, 4.61, 20.3], [0.0, 9.21, 20.3], [-2.17, 3.07, 22.47], [0.0, 7.68, 22.47], [2.17, 6.14, 22.47], [-0.01, 6.15, 24.65], [-2.18, 4.62, 24.67], [-4.35, 3.08, 24.63], [-2.24, 3.11, 26.86], [-0.0, 7.69, 26.78], [2.15, 6.15, 26.79], [-0.0, 6.06, 29.06], [-2.27, 4.7, 29.08], [-0.14, 8.97, 29.1], [-2.56, 10.22, 43.38], [-5.44, 9.94, 42.8], [-3.57, 10.92, 40.77], [2.64, 6.54, 40.29], [-5.24, 9.79, 38.69], [-2.28, 10.04, 38.15], [2.82, 6.44, 36.2], [-3.58, 10.91, 35.72], [-3.91, 8.83, 33.66], [2.3, 4.49, 33.3], [-3.43, 10.94, 31.6], [2.66, 6.36, 31.17], [0.7, 5.61, 43.38], [-2.18, 5.33, 42.8], [-0.31, 6.31, 40.77], [-2.78, 8.08, 40.29], [-1.99, 5.18, 38.69], [0.98, 5.43, 38.15], [-2.61, 7.97, 36.2], [-0.32, 6.31, 35.72], [-0.64, 4.24, 33.79], [-3.16, 6.05, 33.23], [-0.26, 6.29, 31.77], [-2.75, 7.92, 30.99], [-4.73, 7.15, 43.38], [-7.61, 6.87, 42.8], [-5.74, 7.85, 40.77], [0.47, 3.47, 40.29], [-7.41, 6.72, 38.69], [-4.45, 6.97, 38.15], [0.65, 3.37, 36.2], [-5.75, 7.84, 35.72], [-6.06, 5.8, 33.74], [0.09, 1.41, 33.23], [-5.66, 7.67, 31.57], [0.57, 3.51, 31.28], [-1.47, 2.54, 43.38], [-0.01, 8.4, 42.8], [-2.48, 3.24, 40.77], [-4.96, 5.01, 40.29], [0.19, 8.25, 38.69], [-1.19, 2.36, 38.15], [-4.78, 4.9, 36.2], [-2.49, 3.24, 35.72], [1.51, 7.34, 33.8], [-1.03, 9.08, 33.21], [-2.29, 3.12, 31.66], [-4.68, 4.78, 31.18]], "largest_force_eV_per_A": 0.056}, "notes_on_the_results": {"warnings": ["The slab of TaRuSb carries a field, by which its levels are put 0.13 eV lower at the interface than in its middle. The values are less sure for that.", "Alone, the slab of TaRuSb has states deep in its gap, as a face that isn't fully reconstructed does. Its bare levels, the dipole and the work may therefore be far from a real surface's, and so may the line-up where the crystals hardly bond.", "TaSb₂ has few states at its Fermi level, which its faces, strain or doping can therefore move, and it's calculated without spin–orbit coupling."]}, "run_times": ["structure search with the learned potential PET-MAD and D3 (147 atoms): 344 s on 16 vCPUs (AMD EPYC).", "r²SCAN+rVV10 potentials and edges of a bulk crystal in our DFT code (3 atoms): 5 s on 16 vCPUs (AMD EPYC).", "HSE06 band edges of a bulk crystal in our DFT code (3 atoms): 8 s on 16 vCPUs (AMD EPYC).", "r²SCAN+rVV10 relaxation of a slab in our DFT code, 7 runs (48 to 147 atoms): 46 to 1,120 s each on 16 vCPUs (AMD EPYC).", "r²SCAN+rVV10 single point of a slab in our DFT code, 4 runs (99 to 147 atoms): 119 to 410 s each on 60 vCPUs (Intel Xeon).", "r²SCAN+rVV10 single point of a slab in our DFT code, 3 runs (48 atoms): 41 to 106 s each on 16 vCPUs (AMD EPYC, Intel Xeon)."]}